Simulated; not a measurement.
{"series": "Paramagnetic defects on a site of Zn in wurtzite ZnO, at the charge +3", "what_changes": "what is there (a small v is a vacancy)", "about": "These values are gathered from the members' own records, and the series may have further members that aren't given here. A pair of members is compared in the methods that have both. The methods disagree on it if two put it in opposite orders, each by more than any stated margin, and it's otherwise too close to tell if one is within that margin. Signs are counted likewise. A percentage is null where the mean size is within the margin. Agreement between methods doesn't show that they're right.", "quantities": [{"quantity": "the principal hyperfine coupling of ¹⁷O, for the shell and along the axis where it's largest in HSE06, in MHz", "methods_and_checks": ["These are calculated by DFT in VASP, in HSE06, a dielectric-dependent PBE0, r²SCAN and PBEsol, all at HSE06's static structure, with no spin–orbit coupling. Even in the hybrids, a small isotropic part can be off by tens of per cent or more for that reason, as each record's tests on radicals show. Each cell has one k-point. For the same spin density a coupling goes as 1/S. Against measured couplings, HSE06's median error in size was 7% for nuclei other than transition-metal guests' own, which passed our check, and 39% for those, which missed it: d³ and d⁵ ions were too small, and the d⁷ and d⁸ ions of Co, Ni and Cu too large."], "members": [{"member": "Mo_Zn, S = 1/2", "HSE06": -22.6, "DD-PBE0": -22.3, "r²SCAN": -27.6, "PBEsol": -18.8}, {"member": "Os_Zn, S = 1/2", "note": "the PAW file's error in its metal's a is large", "HSE06": -61.1, "DD-PBE0": -60.2, "r²SCAN": -65.4, "PBEsol": -51.3}, {"member": "Re_Zn, S = 1", "HSE06": -18.9, "DD-PBE0": -18.8, "r²SCAN": -22.3, "PBEsol": -16.6}, {"member": "Ru_Zn, S = 1/2", "HSE06": -68.4, "DD-PBE0": -67.6, "r²SCAN": -72.0, "PBEsol": -56.6}, {"member": "Tc_Zn, S = 1", "HSE06": -20.7, "DD-PBE0": -20.5, "r²SCAN": -23.5, "PBEsol": -18.3}], "agreement": {"margin": 1.0, "all methods": {"on_each_member's_sign": {"agree": 5, "disagree": 0}, "on_each_pair's_order": {"agree": 9, "disagree": 0, "too_close_to_tell": 1}}, "DD-PBE0 against HSE06": {"on_each_member's_sign": {"agree": 5, "disagree": 0}, "on_each_pair's_order": {"agree": 10, "disagree": 0}, "mean_difference": 0.46, "mean_absolute_difference_as_percent_of_the_mean_size": 1.2, "mean_absolute_difference_in_changes_between_members_as_percent_of_their_mean_size": 1.6}, "r²SCAN against HSE06": {"on_each_member's_sign": {"agree": 5, "disagree": 0}, "on_each_pair's_order": {"agree": 10, "disagree": 0}, "mean_difference": -3.82, "mean_absolute_difference_as_percent_of_the_mean_size": 10.0, "mean_absolute_difference_in_changes_between_members_as_percent_of_their_mean_size": 3.8}, "PBEsol against HSE06": {"on_each_member's_sign": {"agree": 5, "disagree": 0}, "on_each_pair's_order": {"agree": 9, "disagree": 0, "too_close_to_tell": 1}, "mean_difference": 6.02, "mean_absolute_difference_as_percent_of_the_mean_size": 15.7, "mean_absolute_difference_in_changes_between_members_as_percent_of_their_mean_size": 18.9}}}, {"quantity": "the principal hyperfine coupling of ⁶⁷Zn, for the shell and along the axis where it's largest in HSE06, in MHz", "methods_and_checks": ["These are calculated by DFT in VASP, in HSE06, a dielectric-dependent PBE0, r²SCAN and PBEsol, all at HSE06's static structure, with no spin–orbit coupling. Even in the hybrids, a small isotropic part can be off by tens of per cent or more for that reason, as each record's tests on radicals show. Each cell has one k-point. For the same spin density a coupling goes as 1/S. Against measured couplings, HSE06's median error in size was 7% for nuclei other than transition-metal guests' own, which passed our check, and 39% for those, which missed it: d³ and d⁵ ions were too small, and the d⁷ and d⁸ ions of Co, Ni and Cu too large."], "members": [{"member": "Mo_Zn, S = 1/2", "HSE06": 15.1, "DD-PBE0": 15.5, "r²SCAN": 19.4, "PBEsol": 24.1}, {"member": "Os_Zn, S = 1/2", "note": "the PAW file's error in its metal's a is large", "HSE06": 14.2, "DD-PBE0": 14.6, "r²SCAN": 16.9, "PBEsol": 20.6}, {"member": "Re_Zn, S = 1", "HSE06": 10.7, "DD-PBE0": 11.0, "r²SCAN": 13.2, "PBEsol": 16.4}, {"member": "Ru_Zn, S = 1/2", "HSE06": 7.45, "DD-PBE0": 7.63, "r²SCAN": 8.59, "PBEsol": 11.3}, {"member": "Tc_Zn, S = 1", "HSE06": 7.53, "DD-PBE0": 7.75, "r²SCAN": 9.29, "PBEsol": 11.5}], "agreement": {"margin": 1.0, "all methods": {"on_each_member's_sign": {"agree": 5, "disagree": 0}, "on_each_pair's_order": {"agree": 8, "disagree": 0, "too_close_to_tell": 2}}, "DD-PBE0 against HSE06": {"on_each_member's_sign": {"agree": 5, "disagree": 0}, "on_each_pair's_order": {"agree": 8, "disagree": 0, "too_close_to_tell": 2}, "mean_difference": 0.3, "mean_absolute_difference_as_percent_of_the_mean_size": 2.7, "mean_absolute_difference_in_changes_between_members_as_percent_of_their_mean_size": 2.8}, "r²SCAN against HSE06": {"on_each_member's_sign": {"agree": 5, "disagree": 0}, "on_each_pair's_order": {"agree": 8, "disagree": 0, "too_close_to_tell": 2}, "mean_difference": 2.48, "mean_absolute_difference_as_percent_of_the_mean_size": 22.6, "mean_absolute_difference_in_changes_between_members_as_percent_of_their_mean_size": 33.0}, "PBEsol against HSE06": {"on_each_member's_sign": {"agree": 5, "disagree": 0}, "on_each_pair's_order": {"agree": 8, "disagree": 0, "too_close_to_tell": 2}, "mean_difference": 5.78, "mean_absolute_difference_as_percent_of_the_mean_size": 52.6, "mean_absolute_difference_in_changes_between_members_as_percent_of_their_mean_size": 57.9}}}]}